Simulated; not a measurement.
{"property": "how strain changes a point defect's energies", "host": "zinc-blende GaP", "formula": "GaP", "defect": "S on a site of P paired with a vacancy of Ga", "symbol": "S_P–v_Ga", "method": "Plane-wave PAW DFT, in a supercell of 256 sites with one k-point away from Γ, Gaussian smearing of 0.01 eV and no symmetry, at 0 K and without vibrations, dispersion or spin–orbit coupling. Each charge starts from its own lowest site, structure and spin, which a search of many sites, rebonded shapes and random moves had found in r²SCAN and HSE06, without strain and with an older build. Other low shapes or spins were tried again here, and any that came lower was taken. HSE06 relaxed the atoms to 0.005 eV/Å without strain, and to 0.01 at each strain of the series. DD-r²SCAN and r²SCAN each moved the atoms again, without strain. Each method has its own lattice and elastic constants, and its cutoff's middle is 390 eV in HSE06, 450 eV in DD-r²SCAN and 450 eV in r²SCAN. DD-r²SCAN is a dielectric-dependent global hybrid on r²SCAN, whose 10.7% of exact exchange is the inverse of r²SCAN's optical permittivity. G₀W₀ gives only the slope of the host's gap, on r²SCAN's orbitals and lattice and among 6×6×6 k-points. Each relaxed cell was searched for lower electronic states, with an open shell's net spin held. A strained one starts from the unstrained structure and magnetic order, so another form may come lower under strain. Dipoles come from the stress less the perfect supercell's, averaged over the defect's own symmetry. Charged formation energies have Kumagai and Oba's correction, with r²SCAN's static permittivity and its slope in the strain. Their dipoles take the band edge's own slope, in place of the program's estimated offset.", "known_error": "Against measurements, and as a share of their mean size, HSE06 missed the volumes of 12 dopants in Si, Ge, GaAs and diamond by 20% on average, the pressure shifts of 16 levels in Si, Ge, GaAs and InP by 19%, and the traceless dipoles of 6 defects in Si and diamond by 26%, with every clear sign right. Most of those levels' shifts are largely the band's own. No other host was checked, and so no oxide or nitride.", "definitions": "Strain and stress are positive in tension. The conventional cell's a lies along x and its b in the plane of x and y, and tensors are listed as xx, yy, zz, yz, xz and xy. The elastic dipole is minus the formation energy's slope in the strain, with the atoms' chemical potentials fixed. The relaxation volume is that energy's slope in the pressure, where 1 Å³ is 6.24 meV/GPa. It's the crystal's change of volume at a fixed number of sites. An atom's listed neighbours are only its nearest, and may leave out bonds that are over about a tenth longer. So these volumes and the series leave out the new site that a vacancy's atom may take elsewhere, which its formation volume and enthalpy would include. A charged defect's values depend on where its electrons go, and have the Fermi level tied to the valence band's top unless they name the conduction band. Where a strain splits either edge, dipoles and slopes take its mean, while the series takes the highest valence state and the lowest conduction one. Under biaxial strain the crystal is a film on the named plane with a free face, and under uniaxial stress a bar along the named direction with free sides, both by linear elasticity. Slopes are for the printed orientation under each equivalent plane or direction. The series takes at each sign the one that lowers the energy most, as if the defect could turn. Each charge is oriented and turned by itself, so the difference of two charges' printed slopes needn't be a level's.", "notes": ["At the charge 0: Another spin lay close in the search, so the spin is uncertain.", "At a biaxial strain of -2% in HSE06, the charge -1 may have changed its form, as an atom moved 0.30 Å and its spin moved."], "host_crystal": {"space_group": "F-43m", "a_b_c_Å": {"HSE06": [5.465, 5.465, 5.465], "DD-r²SCAN": [5.444, 5.444, 5.444], "r²SCAN": [5.452, 5.452, 5.452]}, "volume_per_atom_Å3": {"HSE06": 20.4, "DD-r²SCAN": 20.17, "r²SCAN": 20.26}, "bulk_modulus_GPa": {"HSE06": 88, "DD-r²SCAN": 91, "r²SCAN": 88}, "elastic_constants_in_HSE06_GPa": {"C11": 142, "C12": 61, "C44": 72}, "band_gap_eV": {"HSE06": 2.27, "DD-r²SCAN": 2.35, "r²SCAN": 1.85}, "gap_under_pressure_meV_per_GPa": {"HSE06": -20.1, "DD-r²SCAN": -17.8, "r²SCAN": -19.1, "G₀W₀": -13.3}, "dipole_to_add_per_unit_charge_for_the_conduction_band_in_HSE06_eV": [-1.8, -1.8, -1.8, 0.0, 0.0, 0.0]}, "states": [{"charge": 0, "net_spin_μB": 2, "structure_in_HSE06": {"point_group_within_0.04_Å": "3m", "in_words": "One S has 3 Ga at 2.35 Å, and lies on a site of P, which in the perfect crystal has 4 neighbours at a mean 2.37 Å. A site of Ga, which in the perfect crystal has 4 neighbours at a mean 2.37 Å, is empty, with 3 P at 2.27 to 2.28 Å and 1 S at 2.41 Å from its middle. The largest moments, in μB, are 0.44 on P, 0.43 on P and 0.42 on P.", "nearest_atoms_Å": ["S 0.69 0.69 -0.69", "P -2.03 -2.02 -0.57", "P -2.03 0.58 2.03", "P 0.58 -2.03 2.03", "Ga -0.66 2.06 -2.06", "Ga 2.06 2.06 0.66", "Ga 2.06 -0.66 -2.06"]}, "Bader_charges_and_volumes_in_HSE06": "S -0.95 e and 28.7 Å³; the perfect host's Ga +0.97 e and 14.6 Å³; the perfect host's P -0.97 e and 26.2 Å³", "elastic_dipole_eV": {"HSE06": [-4.2, -4.2, -4.2, -2.7, -2.7, 2.7], "DD-r²SCAN": [-4.3, -4.3, -4.3, -2.7, -2.7, 2.7], "r²SCAN": [-4.4, -4.4, -4.4, -2.6, -2.6, 2.6]}, "relaxation_volume_Å3": {"HSE06": -7.6, "DD-r²SCAN": -7.6, "r²SCAN": -8.1}, "slopes_of_the_formation_energy": {"meV_per_%_of_biaxial_strain": {"(0 0 1), (0 1 0), (1 0 0)": {"HSE06": 48, "DD-r²SCAN": 49, "r²SCAN": 51}}, "meV_per_%_of_strain_under_uniaxial_stress": {"[1 1 0], [1 0 -1], [0 1 -1]": {"HSE06": -4, "DD-r²SCAN": -3, "r²SCAN": -2}, "[1 -1 0], [0 1 1], [1 0 1]": {"HSE06": 51, "DD-r²SCAN": 52, "r²SCAN": 52}}}}, {"charge": -1, "net_spin_μB": 1, "structure_in_HSE06": {"point_group_within_0.04_Å": "m", "in_words": "One S has 3 Ga at 2.35 to 2.36 Å, and lies on a site of P, which in the perfect crystal has 4 neighbours at a mean 2.37 Å. A site of Ga, which in the perfect crystal has 4 neighbours at a mean 2.37 Å, is empty, with 2 P at 2.14 to 2.15 Å, 1 P at 2.41 Å and 1 S at 2.41 Å from its middle. The largest moments, in μB, are 0.57 on P.", "nearest_atoms_Å": ["S 0.69 -0.70 0.69", "P 0.53 1.91 -1.97", "P -1.97 1.91 0.53", "Ga 2.06 -2.03 -0.67", "Ga -0.67 -2.03 2.06", "Ga 2.05 0.68 2.05", "P -2.10 -0.66 -2.10"]}, "Bader_charges_and_volumes_in_HSE06": "S -0.94 e and 28.2 Å³", "elastic_dipole_eV": {"HSE06": [-4.5, -6.3, -4.5, -2.4, -0.7, -2.4], "DD-r²SCAN": [-4.6, -6.4, -4.6, -2.5, -0.9, -2.5], "r²SCAN": [-4.9, -7.1, -4.9, -2.6, -0.8, -2.6]}, "relaxation_volume_Å3": {"HSE06": -9.3, "DD-r²SCAN": -9.2, "r²SCAN": -10.3}, "relaxation_volume_with_the_Fermi_level_at_the_conduction_band_Å3": {"HSE06": -6.1, "DD-r²SCAN": -6.3, "r²SCAN": -7.2}, "slopes_of_the_formation_energy": {"meV_per_%_of_biaxial_strain": {"(0 0 1), (1 0 0)": {"HSE06": 69, "DD-r²SCAN": 71, "r²SCAN": 78}, "(0 1 0)": {"HSE06": 37, "DD-r²SCAN": 37, "r²SCAN": 37}}, "meV_per_%_of_strain_under_uniaxial_stress": {"[1 1 0], [0 1 1]": {"HSE06": 59, "DD-r²SCAN": 60, "r²SCAN": 65}, "[1 -1 0], [0 1 -1]": {"HSE06": 9, "DD-r²SCAN": 9, "r²SCAN": 12}, "[1 0 -1]": {"HSE06": 11, "DD-r²SCAN": 9, "r²SCAN": 10}, "[1 0 1]": {"HSE06": 25, "DD-r²SCAN": 27, "r²SCAN": 27}}}}, {"charge": -2, "net_spin_μB": 0, "structure_in_HSE06": {"point_group_within_0.04_Å": "3m", "in_words": "One S has 3 Ga at 2.35 Å, and lies on a site of P, which in the perfect crystal has 4 neighbours at a mean 2.37 Å. A site of Ga, which in the perfect crystal has 4 neighbours at a mean 2.37 Å, is empty, with 3 P at 2.15 Å and 1 S at 2.41 Å from its middle.", "nearest_atoms_Å": ["S 0.69 -0.69 0.69", "P -1.94 -0.54 -1.94", "P 0.54 1.94 -1.94", "P -1.94 1.94 0.55", "Ga 2.04 -2.04 -0.68", "Ga -0.68 -2.04 2.04", "Ga 2.04 0.68 2.04"]}, "Bader_charges_and_volumes_in_HSE06": "S -0.93 e and 27.7 Å³", "elastic_dipole_eV": {"HSE06": [-6.2, -6.2, -6.2, -0.3, 0.3, -0.3], "DD-r²SCAN": [-6.2, -6.2, -6.2, -0.2, 0.2, -0.2], "r²SCAN": [-6.2, -6.2, -6.2, -0.2, 0.2, -0.2]}, "relaxation_volume_Å3": {"HSE06": -11.4, "DD-r²SCAN": -10.9, "r²SCAN": -11.4}, "relaxation_volume_with_the_Fermi_level_at_the_conduction_band_Å3": {"HSE06": -4.9, "DD-r²SCAN": -5.2, "r²SCAN": -5.3}, "slopes_of_the_formation_energy": {"meV_per_%_of_biaxial_strain": {"(0 0 1), (0 1 0), (1 0 0)": {"HSE06": 71, "DD-r²SCAN": 71, "r²SCAN": 72}}, "meV_per_%_of_strain_under_uniaxial_stress": {"[1 1 0], [1 0 -1], [0 1 1]": {"HSE06": 38, "DD-r²SCAN": 37, "r²SCAN": 38}, "[1 -1 0], [0 1 -1], [1 0 1]": {"HSE06": 31, "DD-r²SCAN": 32, "r²SCAN": 33}}}}], "levels": [{"transition": "(0/-1)", "above_the_valence_band_eV": {"HSE06": 0.55, "DD-r²SCAN": 0.6, "r²SCAN": 0.37}, "growth_of_its_distance_from_the_valence_band_meV_per_GPa": {"HSE06": -11, "DD-r²SCAN": -10, "r²SCAN": -14}, "growth_of_its_distance_from_the_conduction_band_meV_per_GPa": {"HSE06": -9, "DD-r²SCAN": -8, "r²SCAN": -6}}, {"transition": "(-1/-2)", "above_the_valence_band_eV": {"HSE06": 0.85, "DD-r²SCAN": 0.9, "r²SCAN": 0.65}, "growth_of_its_distance_from_the_valence_band_meV_per_GPa": {"HSE06": -13, "DD-r²SCAN": -11, "r²SCAN": -7}, "growth_of_its_distance_from_the_conduction_band_meV_per_GPa": {"HSE06": -7, "DD-r²SCAN": -7, "r²SCAN": -12}}], "agreement_of_the_methods": "Each of the defect's volumes and slopes has 3 methods. Of the 20 that aren't close to zero, they agree on every sign, and their range is a median 8% of the largest size. They agree on the order of the charges' volumes.", "series_in_HSE06": {"hydrostatic_pressure": {"volume_change_%": [-1.5, 0.0, 1.5], "pressure_GPa": [1.36, 0.0, -1.27], "band_gap_eV": [2.246, 2.271, 2.295], "charge_0": {"change_in_formation_energy_meV": [-74, 0, 52], "mean_distance_from_S_to_its_3_nearest_Ga_Å": [2.344, 2.354, 2.364], "mean_distance_from_an_empty_site_of_Ga_to_its_neighbours_Å": [2.26, 2.309, 2.357]}, "charge_-1": {"change_in_formation_energy_meV": [-88, 0, 66], "mean_distance_from_S_to_its_3_nearest_Ga_Å": [2.341, 2.35, 2.359], "mean_distance_from_an_empty_site_of_Ga_to_its_neighbours_Å": [2.23, 2.275, 2.32]}, "charge_-2": {"change_in_formation_energy_meV": [-104, 0, 84], "mean_distance_from_S_to_its_3_nearest_Ga_Å": [2.337, 2.346, 2.355], "mean_distance_from_an_empty_site_of_Ga_to_its_neighbours_Å": [2.177, 2.214, 2.251]}, "(0/-1)_above_the_valence_band_eV": [0.537, 0.551, 0.564], "(-1/-2)_above_the_valence_band_eV": [0.839, 0.855, 0.873]}, "biaxial_strain_on_(0 0 1)_unless_another_is_named": {"strain_%": [-2.0, -1.0, 0.0, 1.0, 2.0], "stress_GPa": [-3.21, -1.55, 0.0, 1.46, 2.82], "volume_change_per_unit_strain": 1.14, "band_gap_eV": [2.046, 2.16, 2.271, 2.114, 1.959], "rise_of_the_valence_top_beyond_its_mean_slope_meV": [81, 38, 0, 71, 139], "what_spin–orbit_coupling_would_add_to_that_rise_meV": [0, 0, 0, -18, -24], "charge_0": {"change_in_formation_energy_meV": [-186, -72, 0, 19, 8], "mean_distance_from_S_to_its_3_nearest_Ga_Å": [2.342, 2.348, 2.354, 2.362, 2.371], "mean_distance_from_an_empty_site_of_Ga_to_its_neighbours_Å": [2.243, 2.278, 2.309, 2.363, 2.407]}, "charge_-1": {"plane": ["(0 0 1)", "(0 0 1)", null, "(0 1 0)", "(0 1 0)"], "change_in_formation_energy_meV": [-328, -129, 0, -45, -106], "mean_distance_from_S_to_its_3_nearest_Ga_Å": [2.335, 2.343, 2.35, 2.356, 2.364], "mean_distance_from_an_empty_site_of_Ga_to_its_neighbours_Å": [2.177, 2.23, 2.275, 2.304, 2.339]}, "charge_-2": {"change_in_formation_energy_meV": [-353, -160, 0, -82, -178], "mean_distance_from_S_to_its_3_nearest_Ga_Å": [2.332, 2.339, 2.346, 2.353, 2.361], "mean_distance_from_an_empty_site_of_Ga_to_its_neighbours_Å": [2.161, 2.187, 2.214, 2.242, 2.272]}, "(0/-1)_above_the_valence_band_eV": [0.409, 0.494, 0.551, 0.487, 0.437], "(-1/-2)_above_the_valence_band_eV": [0.83, 0.824, 0.855, 0.818, 0.783]}, "uniaxial_stress_along_[1 1 0]_unless_another_is_named": {"strain_%": [-1.0, 0.0, 1.0], "stress_GPa": [-1.5, 0.0, 1.44], "volume_change_per_unit_strain": 0.56, "band_gap_eV": [2.175, 2.271, 2.183], "rise_of_the_valence_top_beyond_its_mean_slope_meV": [60, 0, 34], "what_spin–orbit_coupling_would_add_to_that_rise_meV": [-17, 0, -6], "charge_0": {"direction": ["[1 -1 0]", null, "[1 1 0]"], "change_in_formation_energy_meV": [-64, 0, -12], "mean_distance_from_S_to_its_3_nearest_Ga_Å": [2.349, 2.354, 2.356], "mean_distance_from_an_empty_site_of_Ga_to_its_neighbours_Å": [2.293, 2.309, 2.334]}, "charge_-1": {"direction": ["[1 1 0]", null, "[1 -1 0]"], "change_in_formation_energy_meV": [-134, 0, -30], "mean_distance_from_S_to_its_3_nearest_Ga_Å": [2.345, 2.35, 2.352], "mean_distance_from_an_empty_site_of_Ga_to_its_neighbours_Å": [2.247, 2.275, 2.289]}, "charge_-2": {"direction": ["[1 1 0]", null, "[1 -1 0]"], "change_in_formation_energy_meV": [-164, 0, -42], "mean_distance_from_S_to_its_3_nearest_Ga_Å": [2.341, 2.346, 2.348], "mean_distance_from_an_empty_site_of_Ga_to_its_neighbours_Å": [2.201, 2.214, 2.227]}, "(0/-1)_above_the_valence_band_eV": [0.481, 0.551, 0.533], "(-1/-2)_above_the_valence_band_eV": [0.825, 0.855, 0.843]}}, "run_times": ["r²SCAN relaxation and search for lower states of the perfect supercell, in the DFT code (256 atoms): 176 s on 32 vCPUs (AMD EPYC).", "r²SCAN relaxation, in the DFT code, 5 runs (255 atoms): 353 to 1,533 s each on 16 vCPUs (AMD EPYC 9755, Intel Xeon 6975P-C).", "HSE06 relaxation and search for lower states of the perfect supercell, in the DFT code (256 atoms): 56 s on one H200.", "HSE06 relaxation, in the DFT code, 2 runs (255 atoms): 34 to 35 s each on one H100.", "HSE06 relaxation and search for lower states, in the DFT code, 3 runs (255 atoms): 62 to 80 s each on one H100.", "HSE06 relaxations and searches for lower states under strain of the perfect supercell, in the DFT code, 4 runs (256 atoms): 96 to 179 s each on one H200.", "HSE06 relaxations and searches for lower states under strain of the perfect supercell, in the DFT code (256 atoms): 179 s on one H100.", "HSE06 relaxations and searches for lower states under strain, in the DFT code, 3 runs (255 atoms): 413 to 507 s each on one H100.", "DD-r²SCAN relaxation and search for lower states of the perfect supercell, in the DFT code (256 atoms): 72 s on one H100.", "DD-r²SCAN relaxation and search for lower states, in the DFT code, 3 runs (255 atoms): 82 to 100 s each on one H100.", "r²SCAN relaxation and search for lower states, in the DFT code, 3 runs (255 atoms): 277 to 652 s each on 32 vCPUs (AMD EPYC 9755)."]}